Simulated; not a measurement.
{"material": "I-42d CuInS₂(101) on P-4m2 InGaAs₂(100) [zincblende (110)]", "family": "junctions of semiconductors and insulators", "design": {"substrate": "InGaAs2", "film": "CuInS2", "fit": 1}, "method": "One abrupt interface between two stoichiometric slabs in vacuum, at 0 K, with the film strained to the substrate. Indices are on the axes of each space group's standard setting. Each crystal was relaxed beforehand in r²SCAN+rVV10 in VASP. The learned potential PET-MAD ranked its faces and endings, and with D3 chose the arrangement, and but for magnetic metals and some other magnets set the film's thinning and inner displacements and each slab's far face, which DFT holds as they are. r²SCAN+rVV10 in our DFT code (PAW, 480 eV, dipole correction) relaxed up to 6 Å on each side of the interface, and the same atoms of each slab alone, for up to three pairs of endings. The values are those of the pair with the highest work of separation less the cost of its two cuts, which is the potential's less what the bare slabs gain in DFT. Band edges are those of the unstrained bulk crystals in HSE06, plus any spin–orbit shift from r²SCAN in VASP, lined up by the atoms' potentials in each slab's middle, and followed to the interface along any field there.", "check_against_measurements": {"summary": "The valence offsets were compared with published measurements on 103 pairs, whatever face was measured, and the conduction offsets on 40, many of them derived from measured gaps. They were 0.91 and 0.93 eV off (root mean square). Half of the valence offsets were within 0.38 eV, but 19 missed by over 1 eV, and the worst by 3.9 eV. Sorted afterwards, those with a face that is said to be made neutral by a partly filled plane, or with a warning of a field, did no better than predicting no change, and those with a gap of over 6 eV were about 1.2 eV off. The work and the dipole are unchecked. About a fifth of the library was added after this comparison: most of its magnets, ordered alloys and semimetals, every crystal of over 24 atoms, and those with Pr, Nd or a noble gas.", "properties": {"valence offset": {"bar": "missed, with a mean error in a change of 0.92 eV, against a bar of 0.35 and 1.76 for predicting no change", "least_change_taken_as_resolved": "0.95 eV"}, "conduction offset": {"bar": "missed, with a mean error in a change of 0.70 eV, against a bar of 0.35 and 1.42 for predicting no change", "least_change_taken_as_resolved": "0.95 eV"}}}, "known_limit": "Our DFT code often warns that a k-mesh, which is shifted off Γ, lacks the crystal's symmetry. For 107 bulk crystals with that warning, the HSE06 gaps were within 0.1 eV of VASP's. Its effect on the slabs is untested.", "warnings": ["Under this face, InGaAs₂'s ordered cell has planes with unlike shares of In and Ga, where a random alloy's are alike. So its bare levels and the values belong to this ordering and ending, and needn't be the alloy's.", "InGaAs₂ is a small ordered cell, which stands for a crystal whose mixed atoms are usually disordered. Its gap and band edges may differ from a random one's by a few tenths of an eV.", "Nothing tests how far the two crystals would react in time, or whether this interface could be grown. Other faces, endings or oxygen contents can give very different values."], "substrate": {"formula": "InGaAs2", "space_group": "P-4m2", "lattice_lengths_A": [4.129, 4.129, 5.929], "face": "(100)", "cells_in_the_ending": 1, "outer_planes_before_relaxing": "InAs, GaAs at 2.1 Å", "on_the_relaxed_bare_face": "each element's outermost atom lies at a depth of 0.0 Å for As, 0.6 Å for In and 2.2 Å for Ga", "hse06_gap_eV": 0.56, "r2scan_rvv10_gap_without_spin_orbit_coupling_eV": 0.33, "spin_orbit_coupling_included": true, "bare_ionisation_energy_eV": 4.94, "bare_electron_affinity_eV": 4.38}, "film": {"formula": "CuInS2", "space_group": "I-42d", "lattice_lengths_A": [5.497, 5.497, 11.102], "face": "(101)", "cells_in_the_ending": 1, "outer_planes_before_relaxing": "S, In at 0.8 Å, S at 1.4 Å, In at 2.0 Å", "on_the_relaxed_bare_face": "each element's outermost atom lies at a depth of 0.0 Å for S, 1.3 Å for In and 3.2 Å for Cu", "note": "The lattice lengths are the unstrained crystal's, and the bare levels the strained film's.", "hse06_gap_eV": 1.19, "r2scan_rvv10_gap_without_spin_orbit_coupling_eV": 0.36, "spin_orbit_coupling_included": true, "bare_ionisation_energy_eV": 5.94, "bare_electron_affinity_eV": 4.75}, "fit": "3 cells of CuInS₂(101) on 4 of InGaAs₂(100), with [1-3-1] along [021], in 97.9 Å² and 216 atoms; the film is strained by +0.1% and −4.3% in the plane and +2.1% along its normal", "values": {"valence_offset_eV": -0.38, "conduction_offset_eV": 0.25, "work_of_separation_J_per_m2": 0.91, "shortest_distance_across_A": 2.53, "interface_dipole_eV": 0.62, "alignment": "straddling (type I), with the lower conduction edge in InGaAs₂ and the higher valence edge in InGaAs₂"}, "standard_errors": {}, "definitions": {"valence_offset_eV": "The film's valence edge less the substrate's.", "conduction_offset_eV": "The film's conduction edge less the substrate's.", "work_of_separation_J_per_m2": "The energy to part the interface into two relaxed slabs, with the film still strained.", "shortest_distance_across_A": "The shortest distance between an atom of the substrate and one of the film.", "interface_dipole_eV": "How far joining raises the film's levels against the substrate's, from where a common vacuum level puts them."}, "search": ["the learned potential PET-MAD, with D3's dispersion, relaxed 64 placings of 4 pairs of endings, and has a work of separation of 0.84 J/m² for this one", "InGaAs₂ ends, before relaxing and in one cell of its face, in InAs, GaAs at 2.1 Å", "CuInS₂ ends, before relaxing and in one cell of its face, in S, In at 0.8 Å, S at 1.4 Å, In at 2.0 Å", "InGaAs₂'s indices are on its ordered cell's axes, and its (100) is the (110) face of its parent zincblende"], "other_endings": ["in the same DFT with InGaAs₂ ending in GaAs, InAs at 2.1 Å, which ranks 0.07 J/m² behind: valence offset −0.34 eV, conduction offset +0.29 eV, dipole +0.43 eV and work of separation 0.84 J/m², with a bare ionisation energy of 5.18 eV for InGaAs₂ and S–Ga nearest across (its joined cell's furthest atom, of S, moved 0.83 Å)", "in the same DFT with CuInS₂ ending in Cu, S at 0.6 Å, Cu at 1.2 Å, S at 1.7 Å, which ranks 0.19 J/m² behind: valence offset −0.67 eV, conduction offset −0.04 eV, dipole +0.31 eV and work of separation 0.71 J/m², with a bare ionisation energy of 5.91 eV for CuInS₂ and Cu–As nearest across (its joined cell's furthest atom, of Cu, moved 1.09 Å)"], "bonding": "shortest distance across 2.53 Å (S–In, the film's atom first); contacts within 1.17 times their covalent radii and 0.7 Å of both atoms' shortest: S–In 4.1 per nm² at 2.53–2.75 Å, In–As 3.1 per nm² at 2.62–2.71 Å", "structure": {"cell_A": [[8.257, 5.929, 0.0], [-8.257, 5.929, 0.0], [0.0, 0.0, 64.0]], "symbols": "Ga As In As Ga As In As Ga As In As Ga As In As Ga As In As Ga As In As Ga As In As Ga As In As Ga As In As Ga As In As Ga As In As Ga As In As Ga As In As Ga As In As Ga As In As Ga As In As Ga As In As Ga As In As Ga As In As Ga As In As Ga As In As Ga As In As Ga As In As Ga As In As Cu S Cu S In S In S Cu S Cu S In S In S Cu S Cu S In S In S Cu S Cu S In S In S Cu S Cu S In S In S Cu S Cu S In S In S Cu S Cu S In S In S Cu S Cu S In S In S Cu S Cu S In S In S Cu S Cu S In S In S Cu S Cu S In S In S Cu S Cu S In S In S Cu S Cu S In S In S Cu S Cu S In S In S Cu S Cu S In S In S", "substrate_atoms": 96, "positions_from_the_learned_potential_A": [[-2.07, 8.5, 8.25], [-4.13, 7.4, 7.48], [-4.13, 5.96, 9.72], [-2.07, 10.27, 9.91], [-2.06, 8.87, 11.95], [-4.13, 7.49, 11.89], [-4.13, 5.93, 13.99], [-2.06, 10.26, 13.99], [-2.06, 8.89, 16.05], [-4.13, 7.53, 16.05], [-4.13, 5.93, 18.12], [-2.06, 10.26, 18.12], [-2.06, 8.89, 20.18], [-4.13, 7.53, 20.18], [-4.13, 5.93, 22.25], [-2.06, 10.26, 22.25], [-2.06, 8.89, 24.31], [-4.13, 7.53, 24.31], [-4.1, 5.91, 26.34], [-2.07, 10.33, 26.31], [-2.05, 8.93, 28.3], [-4.13, 7.65, 28.3], [-3.86, 6.03, 30.24], [-2.02, 10.21, 30.41], [2.06, 2.57, 8.25], [-0.0, 1.47, 7.48], [0.0, 0.03, 9.72], [2.06, 4.35, 9.91], [2.07, 2.94, 11.95], [0.0, 1.56, 11.89], [0.0, 0.0, 13.99], [2.06, 4.33, 13.99], [2.06, 2.96, 16.05], [-0.0, 1.6, 16.05], [0.0, 0.0, 18.12], [2.06, 4.33, 18.12], [2.06, 2.96, 20.18], [-0.0, 1.6, 20.18], [0.0, 0.0, 22.25], [2.06, 4.33, 22.25], [2.06, 2.96, 24.31], [-0.0, 1.6, 24.31], [-8.23, 5.94, 26.38], [2.05, 4.34, 26.39], [1.97, 2.9, 28.4], [-0.06, 1.55, 28.48], [0.05, 11.78, 30.54], [1.89, 4.14, 30.54], [2.06, 8.5, 8.25], [-0.0, 7.4, 7.48], [0.0, 5.96, 9.72], [2.06, 10.27, 9.91], [2.07, 8.87, 11.95], [0.0, 7.49, 11.89], [0.0, 5.93, 13.99], [2.06, 10.26, 13.99], [2.06, 8.89, 16.05], [0.0, 7.53, 16.05], [0.0, 5.93, 18.12], [2.06, 10.26, 18.12], [2.06, 8.89, 20.18], [0.0, 7.53, 20.18], [0.0, 5.93, 22.25], [2.06, 10.26, 22.25], [2.06, 8.89, 24.31], [0.0, 7.53, 24.31], [-0.02, 5.92, 26.35], [2.09, 10.25, 26.36], [2.15, 8.91, 28.42], [0.03, 7.64, 28.35], [-0.03, 5.87, 30.2], [-5.98, 4.51, 30.33], [-2.07, 2.57, 8.25], [4.12, 7.4, 7.48], [4.13, 5.96, 9.72], [-2.07, 4.35, 9.91], [-2.06, 2.94, 11.95], [4.13, 7.49, 11.89], [4.13, 5.93, 13.99], [-2.06, 4.33, 13.99], [-2.06, 2.96, 16.05], [4.13, 7.53, 16.05], [4.13, 5.93, 18.12], [-2.06, 4.33, 18.12], [-2.06, 2.96, 20.18], [4.13, 7.53, 20.18], [4.13, 5.93, 22.25], [-2.06, 4.33, 22.25], [-2.06, 2.96, 24.31], [4.13, 7.53, 24.31], [4.1, 5.99, 26.46], [-2.07, 4.28, 26.39], [-2.08, 3.04, 28.53], [4.13, 7.47, 28.68], [4.0, 5.66, 30.71], [-2.05, 4.29, 30.62], [0.15, 11.33, 55.83], [-4.1, 4.07, 56.52], [-0.1, 8.74, 55.2], [-1.1, 6.65, 54.96], [-5.21, 4.64, 54.42], [1.43, 8.85, 53.6], [2.93, 6.98, 52.98], [-4.0, 5.12, 52.26], [0.19, 9.36, 51.74], [-1.05, 7.55, 51.12], [-5.27, 5.78, 50.49], [1.53, 10.01, 50.01], [2.97, 8.16, 49.25], [1.38, 6.38, 48.61], [0.21, 10.53, 47.97], [-1.23, 8.68, 47.21], [0.23, 6.99, 46.73], [-6.55, 5.21, 46.1], [2.99, 9.37, 45.46], [1.53, 7.68, 44.98], [-8.04, 5.83, 44.22], [-4.12, 4.05, 43.58], [0.21, 8.2, 42.94], [-1.23, 6.34, 42.18], [-5.27, 4.66, 41.7], [1.7, 8.81, 41.07], [2.99, 7.04, 40.43], [-3.98, 5.34, 39.95], [0.22, 9.42, 39.19], [-1.37, 7.64, 38.55], [-5.29, 5.86, 37.91], [1.57, 9.88, 37.19], [3.1, 8.26, 36.56], [1.8, 6.42, 36.11], [0.1, 10.48, 35.57], [4.21, 8.83, 34.64], [0.21, 6.86, 34.3], [-7.02, 5.11, 33.71], [2.64, 9.3, 32.66], [1.41, 7.19, 32.2], [-2.61, 5.4, 55.83], [1.4, 4.07, 56.52], [-2.86, 2.81, 55.2], [4.4, 6.65, 54.96], [0.29, 4.64, 54.42], [-1.33, 2.92, 53.6], [0.18, 1.05, 52.98], [1.5, 5.12, 52.26], [-2.56, 3.43, 51.74], [4.46, 7.55, 51.12], [0.24, 5.78, 50.49], [-1.23, 4.08, 50.01], [0.22, 2.24, 49.25], [6.89, 6.38, 48.61], [-2.54, 4.6, 47.97], [4.28, 8.68, 47.21], [5.74, 6.99, 46.73], [-1.05, 5.21, 46.1], [0.24, 3.44, 45.46], [-1.23, 1.75, 44.98], [-2.54, 5.83, 44.22], [1.38, 4.05, 43.58], [-2.54, 2.27, 42.94], [4.28, 6.34, 42.18], [0.23, 4.66, 41.7], [-1.05, 2.88, 41.07], [0.24, 1.11, 40.43], [1.53, 5.34, 39.95], [-2.54, 3.5, 39.19], [4.14, 7.64, 38.55], [0.21, 5.86, 37.91], [-1.21, 3.97, 37.17], [0.28, 2.32, 36.64], [7.22, 6.45, 36.08], [-2.54, 4.47, 35.36], [1.64, 2.9, 34.93], [5.79, 6.99, 34.13], [-1.21, 5.03, 33.63], [0.51, 3.43, 32.75], [-1.0, 1.52, 32.2], [2.9, 5.4, 55.83], [-1.35, 10.0, 56.52], [2.65, 2.81, 55.2], [-6.61, 6.65, 54.96], [5.8, 4.64, 54.42], [-4.08, 8.85, 53.6], [-2.57, 6.98, 52.98], [7.01, 5.12, 52.26], [2.95, 3.43, 51.74], [1.7, 1.62, 51.12], [5.74, 5.78, 50.49], [4.28, 4.08, 50.01], [-2.54, 8.16, 49.25], [-4.12, 6.38, 48.61], [2.96, 4.6, 47.97], [1.53, 2.75, 47.21], [-5.27, 6.99, 46.73], [4.46, 5.21, 46.1], [-2.52, 9.37, 45.46], [-3.98, 7.68, 44.98], [2.97, 5.83, 44.22], [-1.37, 9.98, 43.58], [2.96, 2.27, 42.94], [-6.73, 6.34, 42.18], [5.74, 4.66, 41.7], [-3.8, 8.81, 41.07], [-2.52, 7.04, 40.43], [7.03, 5.34, 39.95], [2.97, 3.5, 39.19], [1.38, 1.71, 38.55], [5.72, 5.86, 37.91], [4.31, 3.98, 37.15], [-2.56, 8.17, 36.67], [-3.74, 6.31, 36.07], [3.05, 4.64, 35.34], [-1.25, 8.77, 34.9], [-5.38, 6.79, 34.29], [4.26, 5.2, 33.44], [-2.45, 9.19, 32.77], [-4.2, 7.52, 32.27]], "relaxed_positions_A": [[-2.07, 8.5, 8.25], [-4.13, 7.4, 7.48], [-4.13, 5.96, 9.72], [-2.07, 10.27, 9.91], [-2.06, 8.87, 11.95], [-4.13, 7.49, 11.89], [-4.13, 5.93, 13.99], [-2.06, 10.26, 13.99], [-2.06, 8.89, 16.05], [-4.13, 7.53, 16.05], [-4.13, 5.93, 18.12], [-2.06, 10.26, 18.12], [-2.06, 8.89, 20.18], [-4.13, 7.53, 20.18], [-4.13, 5.93, 22.25], [-2.06, 10.26, 22.25], [-2.06, 8.89, 24.31], [-4.13, 7.53, 24.31], [-4.1, 5.91, 26.34], [-2.07, 10.33, 26.31], [-2.05, 8.93, 28.3], [-4.13, 7.65, 28.29], [-3.88, 6.02, 30.24], [-2.02, 10.2, 30.41], [2.06, 2.57, 8.25], [-0.0, 1.47, 7.48], [0.0, 0.03, 9.72], [2.06, 4.35, 9.91], [2.07, 2.94, 11.95], [0.0, 1.56, 11.89], [0.0, 0.0, 13.99], [2.06, 4.33, 13.99], [2.06, 2.96, 16.05], [0.0, 1.6, 16.05], [0.0, 0.0, 18.12], [2.06, 4.33, 18.12], [2.06, 2.96, 20.18], [0.0, 1.6, 20.18], [0.0, 0.0, 22.25], [2.06, 4.33, 22.25], [2.06, 2.96, 24.31], [0.0, 1.6, 24.31], [-8.23, 5.94, 26.39], [2.06, 4.34, 26.38], [1.96, 2.9, 28.4], [-0.06, 1.54, 28.5], [0.06, 11.77, 30.6], [1.88, 4.14, 30.53], [2.06, 8.5, 8.25], [-0.0, 7.4, 7.48], [0.0, 5.96, 9.72], [2.06, 10.27, 9.91], [2.07, 8.87, 11.95], [0.0, 7.49, 11.89], [0.0, 5.93, 13.99], [2.06, 10.26, 13.99], [2.06, 8.89, 16.05], [0.0, 7.53, 16.05], [0.0, 5.93, 18.12], [2.06, 10.26, 18.12], [2.06, 8.89, 20.18], [0.0, 7.53, 20.18], [0.0, 5.93, 22.25], [2.06, 10.26, 22.25], [2.06, 8.89, 24.31], [0.0, 7.53, 24.31], [-0.02, 5.91, 26.36], [2.09, 10.25, 26.35], [2.16, 8.9, 28.41], [0.04, 7.63, 28.35], [-0.02, 5.92, 30.26], [-5.98, 4.49, 30.32], [-2.07, 2.57, 8.25], [4.12, 7.4, 7.48], [4.13, 5.96, 9.72], [-2.07, 4.35, 9.91], [-2.06, 2.94, 11.95], [4.13, 7.49, 11.89], [4.13, 5.93, 13.99], [-2.06, 4.33, 13.99], [-2.06, 2.96, 16.05], [4.13, 7.53, 16.05], [4.13, 5.93, 18.12], [-2.06, 4.33, 18.12], [-2.06, 2.96, 20.18], [4.13, 7.53, 20.18], [4.13, 5.93, 22.25], [-2.06, 4.33, 22.25], [-2.06, 2.96, 24.31], [4.13, 7.53, 24.31], [4.11, 5.98, 26.47], [-2.07, 4.28, 26.38], [-2.07, 3.03, 28.53], [4.14, 7.46, 28.69], [3.99, 5.66, 30.75], [-2.05, 4.31, 30.6], [0.15, 11.32, 55.84], [-4.1, 4.06, 56.52], [-0.1, 8.74, 55.2], [-1.1, 6.64, 54.97], [-5.21, 4.64, 54.42], [1.43, 8.84, 53.6], [2.93, 6.97, 52.99], [-4.0, 5.12, 52.27], [0.2, 9.36, 51.74], [-1.05, 7.54, 51.13], [-5.27, 5.77, 50.49], [1.53, 10.01, 50.01], [2.97, 8.16, 49.26], [1.38, 6.38, 48.61], [0.21, 10.52, 47.97], [-1.22, 8.67, 47.21], [0.23, 6.99, 46.73], [-6.55, 5.21, 46.1], [2.99, 9.36, 45.47], [1.53, 7.67, 44.98], [-8.04, 5.82, 44.23], [-4.12, 4.04, 43.59], [0.21, 8.19, 42.95], [-1.22, 6.34, 42.19], [-5.27, 4.65, 41.7], [1.71, 8.8, 41.07], [2.99, 7.03, 40.44], [-3.98, 5.34, 39.95], [0.22, 9.42, 39.2], [-1.37, 7.64, 38.56], [-5.29, 5.86, 37.92], [1.57, 9.88, 37.18], [3.09, 8.26, 36.58], [1.8, 6.41, 36.11], [0.13, 10.48, 35.55], [4.21, 8.82, 34.66], [0.19, 6.85, 34.32], [-7.03, 5.12, 33.66], [2.66, 9.29, 32.67], [1.41, 7.18, 32.21], [-2.6, 5.4, 55.84], [1.41, 4.06, 56.52], [-2.85, 2.81, 55.2], [4.4, 6.64, 54.97], [0.3, 4.64, 54.42], [-1.32, 2.91, 53.6], [0.18, 1.05, 52.99], [1.51, 5.12, 52.27], [-2.56, 3.43, 51.74], [4.46, 7.54, 51.13], [0.24, 5.77, 50.49], [-1.22, 4.08, 50.01], [0.22, 2.23, 49.26], [6.89, 6.38, 48.61], [-2.54, 4.6, 47.97], [4.28, 8.67, 47.21], [5.74, 6.99, 46.73], [-1.05, 5.21, 46.1], [0.24, 3.44, 45.47], [-1.22, 1.74, 44.98], [-2.54, 5.82, 44.23], [1.38, 4.04, 43.59], [-2.54, 2.26, 42.95], [4.28, 6.34, 42.19], [0.23, 4.65, 41.7], [-1.05, 2.87, 41.07], [0.24, 1.1, 40.44], [1.53, 5.34, 39.95], [-2.54, 3.49, 39.2], [4.14, 7.64, 38.56], [0.21, 5.86, 37.92], [-1.22, 3.97, 37.16], [0.27, 2.32, 36.65], [7.23, 6.44, 36.08], [-2.54, 4.48, 35.36], [1.63, 2.9, 34.93], [5.81, 6.99, 34.15], [-1.23, 5.04, 33.6], [0.51, 3.44, 32.76], [-1.04, 1.56, 32.17], [2.9, 5.4, 55.84], [-1.35, 9.99, 56.52], [2.65, 2.81, 55.2], [-6.61, 6.64, 54.97], [5.8, 4.64, 54.42], [-4.08, 8.84, 53.6], [-2.57, 6.97, 52.99], [7.01, 5.12, 52.27], [2.95, 3.43, 51.74], [1.71, 1.61, 51.13], [5.74, 5.77, 50.49], [4.28, 4.08, 50.01], [-2.54, 8.16, 49.26], [-4.12, 6.38, 48.61], [2.97, 4.6, 47.97], [1.53, 2.74, 47.21], [-5.27, 6.99, 46.73], [4.46, 5.21, 46.1], [-2.51, 9.36, 45.47], [-3.98, 7.67, 44.98], [2.97, 5.82, 44.23], [-1.37, 9.97, 43.59], [2.97, 2.26, 42.95], [-6.73, 6.34, 42.19], [5.74, 4.65, 41.7], [-3.8, 8.8, 41.07], [-2.51, 7.03, 40.44], [7.03, 5.34, 39.95], [2.97, 3.49, 39.2], [1.38, 1.71, 38.56], [5.72, 5.86, 37.92], [4.3, 3.98, 37.14], [-2.57, 8.17, 36.68], [-3.75, 6.32, 36.06], [3.05, 4.64, 35.32], [-1.25, 8.78, 34.91], [-5.38, 6.79, 34.29], [4.27, 5.18, 33.44], [-2.44, 9.17, 32.78], [-4.23, 7.53, 32.25]], "largest_force_eV_per_A": 0.045}, "run_times": ["structure search with the learned potential PET-MAD and D3 (216 atoms): 515 s on 16 vCPUs (AMD EPYC).", "r²SCAN+rVV10 potentials and edges of a bulk crystal in our DFT code, 2 runs (4 to 8 atoms): 5 to 6 s each on 16 vCPUs (AMD EPYC).", "HSE06 band edges of a bulk crystal in our DFT code, 2 runs (4 to 8 atoms): 7 to 9 s each on 16 vCPUs (AMD EPYC).", "r²SCAN+rVV10 relaxation of a slab in our DFT code, 7 runs (96 to 216 atoms): 79 to 830 s each on 16 vCPUs (AMD EPYC).", "r²SCAN+rVV10 single point of a slab in our DFT code, 7 runs (96 to 216 atoms): 56 to 1,596 s each on 16 vCPUs (AMD EPYC, Intel Xeon)."]}